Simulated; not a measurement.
{"property": "segregation of a dopant, solute or vacancy to a planar fault", "host": "ZnTe", "host_structure": "zinc-blende", "fault": "intrinsic stacking fault on (1 1 1)", "guest": "Cu on a site of Zn, at a charge of −1", "series": ["Guests on sites of Zn at the intrinsic stacking fault on (1 1 1) in zinc-blende ZnTe"], "definition": "A segregation energy is that of the cell with the guest at a site, less that with it at the reference, 13.7 Å from the fault's middle. A negative one means that the fault binds the guest. The cell has a uniform background of opposite charge, and no free carriers. The record is for this charge alone, which needn't be the stable one. The fault is polar: in r²SCAN an electron's potential energy steps by −0.018 eV across it, as the height rises towards the cation face. So a negative guest lies 0.018 eV higher anywhere below the fault, until free carriers screen the step. Its energies are shifted to count from the crystal on the other side, with the repeated cell's own field taken out. Every method takes r²SCAN's step, so they agree more than they otherwise would.", "method": "r²SCAN, with plane waves and PAW, in a fixed periodic cell of 192 sites, in which the faults lie 28 Å apart and the guest 15.0 Å from its images. The learned potential PET-MAD, which knows no charge, relaxed 20 starts, with the guest or its neighbours pushed off each site. r²SCAN relaxed every atom, from each ideal site, shaken and without symmetry. The plane waves faded out smoothly about a cutoff of 450 eV, with Gaussian smearing of 0.01 eV, and energies are taken to zero width. The k-mesh was 2×2×1, shifted off Γ. The DFT code's search for lower electronic states ran on each final structure, and included magnetic ones. HSE06 and PBEsol repeated the main sites as single points on r²SCAN's structures, at 360 and 360 eV. The structures were scaled by 0.992 for PBEsol, which brings the pure host to that functional's own volume. There is no spin–orbit coupling, and no vibration or temperature. Neighbours are listed out to 3.23 Å, or to 1.22 times the nearest one's distance if that is more.", "known_errors": "No segregation energy has been checked against a measurement. Wider or longer cells moved ten guests' energies by 0.003 eV (3%) on average, and at most by 0.019. A search with about three times the starts, and harder shakes, changed one of 32 cases drawn at random by over 0.01 eV: an interstitial H, by 0.08. None of those guests had a lone pair.", "segregation_energy_on_the_site_nearest_the_fault's_middle_eV": {"r2SCAN": 0.032, "HSE06": 0.025, "PBEsol": 0.032}, "agreement": "The methods agree on the sign. They span 0.007, or 24% of their mean size.", "lowest_site_near_the_fault": {"height_ang": 3.99, "segregation_energy_eV": {"r2SCAN": 0.015, "HSE06": 0.013, "PBEsol": 0.013}}, "sites": [{"height_ang": 0.45, "segregation_energy_eV": {"r2SCAN": 0.032, "HSE06": 0.025, "PBEsol": 0.032}, "r2SCAN": {"without_the_guest": {"stacking": "hexagonal", "neighbours_ang": "4 Te at 2.652", "bader_charge_e": 0.61}, "neighbours_ang": "4 Te at 2.582", "move_off_the_site_ang": 0.01, "bader_charge_e": 0.23, "gap_on_a_mesh_that_misses_the_band_edges_eV": 2.09}}, {"height_ang": -3.1, "segregation_energy_eV": {"r2SCAN": 0.027, "HSE06": 0.022, "PBEsol": 0.03}, "r2SCAN": {"without_the_guest": {"stacking": "hexagonal", "neighbours_ang": "3 Te at 2.649, 1 Te at 2.656", "bader_charge_e": 0.61}, "neighbours_ang": "3 Te at 2.579, 1 Te at 2.589", "move_off_the_site_ang": 0.0, "bader_charge_e": 0.22, "gap_on_a_mesh_that_misses_the_band_edges_eV": 2.1}}, {"height_ang": 3.99, "segregation_energy_eV": {"r2SCAN": 0.015, "HSE06": 0.013, "PBEsol": 0.013}, "r2SCAN": {"without_the_guest": {"stacking": "cubic", "neighbours_ang": "4 Te at 2.648", "bader_charge_e": 0.61}, "neighbours_ang": "1 Te at 2.571, 3 Te at 2.580", "move_off_the_site_ang": 0.01, "bader_charge_e": 0.22, "gap_on_a_mesh_that_misses_the_band_edges_eV": 2.1}}, {"height_ang": 11.05, "segregation_energy_eV": {"r2SCAN": 0.0}, "r2SCAN": {"without_the_guest": {"stacking": "cubic", "neighbours_ang": "4 Te at 2.648", "bader_charge_e": 0.61}, "neighbours_ang": "4 Te at 2.576", "move_off_the_site_ang": 0.0, "bader_charge_e": 0.22, "gap_on_a_mesh_that_misses_the_band_edges_eV": 2.14}}, {"height_ang": -13.7, "role": "the reference", "stands_at_eV": 0.018, "r2SCAN": {"without_the_guest": {"stacking": "cubic", "neighbours_ang": "4 Te at 2.648", "bader_charge_e": 0.61}, "neighbours_ang": "4 Te at 2.576", "move_off_the_site_ang": 0.0, "bader_charge_e": 0.22, "gap_on_a_mesh_that_misses_the_band_edges_eV": 2.14}}], "clean_fault_r2SCAN": {"energy_mJ_per_m2": 22.3, "expansion_along_the_normal_ang": 0.034, "volume_for_each_site_ang3": 28.61}, "perfect_crystal_r2SCAN": {"space_group": "F-43m (216)", "unstrained_cell_to_which_the_indices_refer": {"a_ang": 6.114, "b_ang": 6.114, "c_ang": 6.114, "alpha": 90.0, "beta": 90.0, "gamma": 90.0}, "bulk_modulus_at_fixed_shape_and_sites_GPa": 50, "unstrained_gap_eV": 1.8}, "structures_r2SCAN": {"about": "The atoms are those nearest the guest, in Å from it, with z along the fault's normal.", "cell_ang": [[12.97, -7.488, 0.0], [0.0, 14.977, 0.0], [0.0, 0.0, 28.275]], "at_a_height_of_0.45_ang": ["Cu 0.000 0.000 0.000", "Te -2.103 -1.214 -0.879", "Te 0.001 0.000 2.582", "Te 0.000 2.428 -0.879", "Te 2.103 -1.214 -0.879", "Zn -2.115 -1.221 3.516", "Zn 2.113 3.725 -0.038", "Zn 0.001 2.444 3.516", "Zn 4.282 -0.033 -0.037", "Zn 2.116 -1.221 3.516", "Zn 2.169 -3.692 -0.037", "Zn -4.282 -0.033 -0.038", "Zn -2.112 3.724 -0.038", "Zn -2.169 -3.692 -0.038", "Zn -2.162 -1.248 -3.499", "Zn 0.000 2.496 -3.499", "Zn 2.162 -1.248 -3.499", "Te 0.000 0.000 -4.429"], "at_the_reference": ["Cu 0.000 0.000 0.000", "Te 2.104 1.215 -0.857", "Te 0.000 -2.429 -0.857", "Te -2.104 1.214 -0.857", "Te 0.000 0.000 2.577", "Zn -2.115 -1.221 3.510", "Zn 2.115 -1.221 3.510", "Zn 0.000 2.442 3.510", "Zn 2.168 1.252 -3.468", "Zn 0.000 -2.504 -3.468", "Zn -2.169 1.252 -3.469", "Zn 2.169 3.693 -0.026", "Zn 4.283 0.033 -0.025", "Zn -2.113 -3.725 -0.026", "Zn 2.113 -3.726 -0.025", "Zn -4.283 0.033 -0.026", "Zn -2.170 3.692 -0.025"]}, "run_times": ["r²SCAN relaxation of the perfect crystal, in the DFT code (2 atoms): 9 s on 8 vCPUs (AMD EPYC).", "r²SCAN relaxation of a fault, with single points of it and of the perfect crystal, in the DFT code, 2 runs (16 to 28 atoms): 59 to 115 s each on 16 vCPUs (AMD EPYC).", "a search of a guest's sites and forms on the learned potential PET-MAD (192 atoms): 50 s on 16 vCPUs (Intel Xeon).", "r²SCAN runs of the wide cell without a guest, in the DFT code, 2 runs (192 atoms): 63 to 347 s each on 16 vCPUs (Intel Xeon).", "r²SCAN relaxation and single point of a guest at one site, in the DFT code, 5 runs (192 atoms): 968 to 3,280 s each on 16 vCPUs (AMD EPYC, Intel Xeon).", "HSE06 single points on r²SCAN's structures, in the DFT code (192 atoms): 166 s on one H100.", "PBEsol search for the perfect crystal's volume, in the DFT code (2 atoms): 5 s on 8 vCPUs (AMD EPYC).", "PBEsol single points on r²SCAN's structures, in the DFT code, 4 runs (192 atoms): 276 to 721 s each on 16 vCPUs (AMD EPYC, Intel Xeon)."]}